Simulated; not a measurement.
{"material": "P6₃/mmc Ti₃Al(10-10) on F-43m BAs(110)", "family": "metals on semiconductors and insulators", "design": {"substrate": "BAs", "film": "Ti3Al", "fit": 1}, "method": "One abrupt interface between two stoichiometric slabs in vacuum, at 0 K, with the film strained to the substrate. Indices are on the axes of each space group's standard setting. Each crystal was relaxed beforehand in r²SCAN+rVV10 in VASP. The learned potential PET-MAD ranked its faces and endings, and with D3 chose the arrangement, and but for magnetic metals and some other magnets set the film's thinning and inner displacements and each slab's far face, which DFT holds as they are. r²SCAN+rVV10 in our DFT code (PAW, 480 eV, dipole correction) relaxed up to 6 Å on each side of the interface, and the same atoms of each slab alone, for up to three pairs of endings. The values are those of the pair with the highest work of separation less the cost of its two cuts, which is the potential's less what the bare slabs gain in DFT. Band edges are those of the unstrained bulk crystals in HSE06, plus any spin–orbit shift from r²SCAN in VASP, lined up by the atoms' potentials in each slab's middle, and followed to the interface along any field there.", "check_against_measurements": {"summary": "The barriers were compared with published measurements on 249 pairs, whatever face was measured and with a pair's two barriers related by its measured gap, and were 0.45 eV off for electrons and 0.53 for holes (root mean square), with the largest misses on wide gaps. Their differences between two substrates under one metal beat predicting none, though for electrons only narrowly without the gaps of over 5 eV, but those between two metals on one substrate didn't: they were 0.44 eV off against 0.38, though 70% of those measured at 0.2 eV or more had the right sign. The works were compared with those of 62 pairs, mostly from liquid drops on ceramics or glass and then raised by 28% (the median by which the solid metals' calculated surface energies exceed their liquids' measured surface tensions), and were 0.76 J/m² too high on average, most of all on nitrides, SiC and diamond, and their differences were worse than predicting none (1.04 against 0.54 J/m²). The dipole is unchecked. Where two metals' barriers were calculated to differ by 0.65 eV or more, the measured difference was typically a third of that, so a ranking of metals is the calculation's, and may not hold in real contacts. The 25 electron barriers that were calculated at 0.6 eV or less, with 1.5 eV or more for holes, were 0.5 eV too low on average. About a fifth of the library was added after this comparison: most of its magnets, ordered alloys and semimetals, every crystal of over 24 atoms, and those with Pr, Nd or a noble gas. Eleven electron barriers with those metals, seven of them Cr's, were then 0.77 eV off, or 0.43 without Cr on BN, which was 2.2 eV too low. Three more were stopped unfinished.", "properties": {"electron barrier": {"bar": "missed, with an error in a change of substrate of 0.63 eV, against a bar of 0.40 and 1.31 for predicting no change", "least_change_taken_as_resolved": "0.65 eV"}, "hole barrier": {"bar": "missed, with an error in a change of substrate of 0.80 eV, against a bar of 0.40 and 1.71 for predicting no change", "least_change_taken_as_resolved": "0.8 eV"}}, "failed": {"a barrier's change between two metals on one substrate": "an error of 0.44 eV, against a bar of 0.40 and 0.38 for predicting no change", "work of separation": "an error in a change of 1.04 J/m², against a bar of 0.45 and 0.54 for predicting no change"}}, "known_limit": "Against measurements of liquid metals on crystals with a gap, this method's works of separation did worse than predicting no change. They are those of ideal, clean faces, and can be many times the measured ones, above all on diamond, SiC and nitrides. Our DFT code often warns that a k-mesh, which is shifted off Γ, lacks the crystal's symmetry. For 107 bulk crystals with that warning, the HSE06 gaps were within 0.1 eV of VASP's. Its effect on the slabs is untested.", "warnings": ["Nothing tests how far the two crystals would react in time, or whether this interface could be grown. Other faces, endings or oxygen contents can give very different values."], "substrate": {"formula": "BAs", "space_group": "F-43m", "lattice_lengths_A": [4.78, 4.78, 4.78], "face": "(110)", "cells_in_the_ending": 1, "outer_planes_before_relaxing": "BAs, BAs at 1.7 Å", "on_the_relaxed_bare_face": "each element's outermost atom lies at a depth of 0.0 Å for As and 0.5 Å for B", "hse06_gap_eV": 1.75, "r2scan_rvv10_gap_without_spin_orbit_coupling_eV": 1.34, "spin_orbit_coupling_included": true, "bare_ionisation_energy_eV": 5.45, "bare_electron_affinity_eV": 3.69}, "film": {"formula": "Ti3Al", "space_group": "P6_3/mmc", "lattice_lengths_A": [5.74, 5.74, 4.624], "face": "(10-10)", "cells_in_the_ending": 1, "outer_planes_before_relaxing": "TiAl, Ti₂ at 0.8 Å, Ti₂ at 2.5 Å", "on_the_relaxed_bare_face": "each element's outermost atom lies at a depth of 0.0 Å for Ti and 0.1 Å for Al", "note": "The lattice lengths are the unstrained crystal's, and the bare levels the strained film's.", "bare_work_function_eV": 4.22}, "fit": "3 cells of Ti₃Al(10-10) on 5 of BAs(110), with [0001] along [001], in 80.8 Å² and 212 atoms; the film is strained by +3.4% and −1.9% in the plane and +0.1% along its normal", "values": {"electron_barrier_eV": 0.88, "hole_barrier_eV": 0.88, "work_of_separation_J_per_m2": 3.26, "shortest_distance_across_A": 2.28, "interface_dipole_eV": -0.35}, "standard_errors": {"work_of_separation_J_per_m2": 0.06, "electron_barrier_eV": 0.15, "hole_barrier_eV": 0.15, "interface_dipole_eV": 0.49, "shortest_distance_across_A": 0.06}, "definitions": {"electron_barrier_eV": "The substrate's conduction edge less the Fermi level.", "hole_barrier_eV": "The Fermi level less the substrate's valence edge.", "work_of_separation_J_per_m2": "The energy to part the interface into two relaxed slabs, with the film still strained.", "shortest_distance_across_A": "The shortest distance between an atom of the substrate and one of the film.", "interface_dipole_eV": "How far joining raises the film's levels against the substrate's, from where a common vacuum level puts them.", "standard_errors": "Rough allowances for tied endings, a field in a slab, charge in r²SCAN's bands or a semimetal's gap on the k-mesh. They aren't statistical, and leave out the method's own error."}, "search": ["the learned potential PET-MAD, with D3's dispersion, relaxed 32 placings of 2 pairs of endings, and has a work of separation of 3.62 J/m² for this one", "BAs ends, before relaxing and in one cell of its face, in BAs, BAs at 1.7 Å", "Ti₃Al ends, before relaxing and in one cell of its face, in TiAl, Ti₂ at 0.8 Å, Ti₂ at 2.5 Å"], "other_endings": ["in the same DFT with Ti₃Al ending in Ti₂, TiAl at 0.8 Å, TiAl at 2.5 Å, which ranks 0.21 J/m² behind: electron barrier 1.17 eV, hole barrier 0.59 eV, dipole −1.33 eV and work of separation 3.14 J/m², with a bare work function of 3.53 eV for Ti₃Al and Ti–B nearest across (its joined cell's furthest atom, of Ti, moved 0.31 Å)", "another pair of endings ties with the first, in this ranking or in the potential's alone, so its values could have come first"], "bonding": "shortest distance across 2.28 Å (Al–B, the film's atom first); contacts within 1.17 times their covalent radii and 0.7 Å of both atoms' shortest: Al–B 2.5 per nm² at 2.28–2.32 Å, Ti–B 13.6 per nm² at 2.32–2.81 Å, Ti–As 19.8 per nm² at 2.47–3.00 Å, Al–As 2.5 per nm² at 2.68–2.70 Å", "structure": {"cell_A": [[0.0, 4.78, 0.0], [-16.901, 0.0, 0.0], [0.0, 0.0, 50.4]], "symbols": "B As B As B As B As B As B As B As B As B As B As B As B As B As B As B As B As B As B As B As B As B As B As B As B As B As B As B As B As B As B As B As B As B As B As B As B As B As B As B As B As B As B As B As B As B As B As B As B As B As B As B As B As B As B As B As B As B As B As B As B As B As B As B As B As B As B As B As B As B As B As Ti Al Ti Ti Ti Ti Al Ti Ti Al Ti Ti Ti Ti Al Ti Ti Al Ti Ti Ti Ti Al Ti Ti Al Ti Ti Ti Ti Al Ti Ti Al Ti Ti Ti Ti Al Ti Ti Al Ti Ti Ti Ti Al Ti Ti Al Ti Ti Ti Ti Al Ti Ti Al Ti Ti Ti Ti Al Ti Ti Al Ti Ti Ti Ti Al Ti", "substrate_atoms": 140, "positions_from_the_learned_potential_A": [[-11.83, 2.12, 7.33], [-13.52, 1.12, 6.81], [-13.52, 4.78, 8.63], [-11.83, 3.61, 8.65], [-11.83, 2.38, 10.35], [-13.52, 1.19, 10.33], [-13.52, 0.0, 12.03], [-11.83, 3.59, 12.03], [-11.83, 2.39, 13.72], [-13.52, 1.2, 13.72], [-13.52, 0.0, 15.41], [-11.83, 3.59, 15.41], [-11.83, 2.39, 17.1], [-13.52, 1.2, 17.1], [-13.52, 4.78, 18.79], [-11.83, 3.59, 18.79], [-11.83, 2.39, 20.48], [-13.52, 1.2, 20.48], [-13.52, 0.0, 22.17], [-11.83, 3.59, 22.17], [-11.83, 2.39, 23.86], [-13.52, 1.2, 23.86], [-13.51, 4.78, 25.51], [-11.83, 3.6, 25.51], [-11.85, 2.4, 27.19], [-13.53, 1.23, 27.17], [-13.6, 0.13, 28.89], [-11.93, 3.62, 28.9], [-8.45, 2.12, 7.33], [-10.14, 1.12, 6.81], [-10.14, 4.78, 8.63], [-8.45, 3.61, 8.65], [-8.45, 2.38, 10.35], [-10.14, 1.19, 10.33], [-10.14, 0.0, 12.03], [-8.45, 3.59, 12.03], [-8.45, 2.39, 13.72], [-10.14, 1.2, 13.72], [-10.14, 0.0, 15.41], [-8.45, 3.59, 15.41], [-8.45, 2.39, 17.1], [-10.14, 1.2, 17.1], [-10.14, 4.78, 18.79], [-8.45, 3.59, 18.79], [-8.45, 2.39, 20.48], [-10.14, 1.2, 20.48], [-10.14, 0.0, 22.17], [-8.45, 3.59, 22.17], [-8.45, 2.39, 23.86], [-10.14, 1.2, 23.86], [-10.15, 4.77, 25.53], [-8.46, 3.57, 25.55], [-8.49, 2.34, 27.22], [-10.18, 1.19, 27.21], [-10.23, 0.11, 28.94], [-8.6, 3.54, 28.92], [-5.07, 2.12, 7.33], [-6.76, 1.12, 6.81], [-6.76, 4.78, 8.63], [-5.07, 3.61, 8.65], [-5.07, 2.38, 10.35], [-6.76, 1.19, 10.33], [-6.76, 0.0, 12.03], [-5.07, 3.59, 12.03], [-5.07, 2.39, 13.72], [-6.76, 1.2, 13.72], [-6.76, 0.0, 15.41], [-5.07, 3.59, 15.41], [-5.07, 2.39, 17.1], [-6.76, 1.2, 17.1], [-6.76, 4.78, 18.79], [-5.07, 3.59, 18.79], [-5.07, 2.39, 20.48], [-6.76, 1.2, 20.48], [-6.76, 0.0, 22.17], [-5.07, 3.59, 22.17], [-5.07, 2.39, 23.86], [-6.76, 1.2, 23.86], [-6.77, 4.74, 25.56], [-5.07, 3.57, 25.52], [-5.05, 2.29, 27.13], [-6.78, 1.14, 27.31], [-6.76, 4.61, 29.1], [-5.03, 3.48, 28.73], [-1.69, 2.12, 7.33], [-3.38, 1.12, 6.81], [-3.38, 4.78, 8.63], [-1.69, 3.61, 8.65], [-1.69, 2.38, 10.35], [-3.38, 1.19, 10.33], [-3.38, 0.0, 12.03], [-1.69, 3.59, 12.03], [-1.69, 2.39, 13.72], [-3.38, 1.2, 13.72], [-3.38, 0.0, 15.41], [-1.69, 3.59, 15.41], [-1.69, 2.39, 17.1], [-3.38, 1.2, 17.1], [-3.38, 4.78, 18.79], [-1.69, 3.59, 18.79], [-1.69, 2.39, 20.48], [-3.38, 1.2, 20.48], [-3.38, 0.0, 22.17], [-1.69, 3.59, 22.17], [-1.69, 2.39, 23.86], [-3.38, 1.2, 23.86], [-3.37, 4.76, 25.55], [-1.68, 3.58, 25.54], [-1.67, 2.38, 27.25], [-3.35, 1.16, 27.27], [-3.41, 0.04, 29.07], [-1.57, 3.64, 28.97], [-15.21, 2.12, 7.33], [-0.0, 1.12, 6.81], [-0.0, 4.78, 8.63], [-15.21, 3.61, 8.65], [-15.21, 2.38, 10.35], [-16.9, 1.19, 10.33], [0.0, 0.0, 12.03], [-15.21, 3.59, 12.03], [-15.21, 2.39, 13.72], [0.0, 1.2, 13.72], [0.0, 0.0, 15.41], [-15.21, 3.59, 15.41], [-15.21, 2.39, 17.1], [0.0, 1.2, 17.1], [0.0, 4.78, 18.79], [-15.21, 3.59, 18.79], [-15.21, 2.39, 20.48], [0.0, 1.2, 20.48], [0.0, 0.0, 22.17], [-15.21, 3.59, 22.17], [-15.21, 2.39, 23.86], [0.0, 1.2, 23.86], [-0.0, 4.77, 25.53], [-15.21, 3.61, 25.5], [-15.19, 2.41, 27.14], [-16.85, 1.23, 27.2], [-16.71, 0.11, 28.9], [-15.15, 3.59, 28.84], [-1.13, 4.11, 43.59], [-3.95, 4.11, 43.53], [-2.55, 1.72, 42.71], [-5.33, 1.71, 42.71], [-5.37, 4.11, 41.11], [-2.54, 4.11, 41.1], [-3.95, 1.72, 40.26], [-6.77, 1.72, 40.21], [-3.95, 4.11, 38.67], [-1.14, 4.1, 38.61], [-5.38, 1.71, 37.78], [-2.52, 1.72, 37.78], [-2.53, 4.11, 36.12], [-5.38, 4.1, 36.12], [-6.77, 1.72, 35.29], [-3.95, 1.72, 35.23], [-1.12, 4.12, 33.73], [-3.95, 4.14, 33.68], [-2.57, 1.77, 32.89], [-5.42, 1.79, 32.77], [-5.16, 4.27, 31.07], [-2.48, 4.12, 31.35], [-3.85, 1.72, 30.52], [-6.62, 1.89, 30.18], [-12.4, 4.11, 43.59], [-15.22, 4.11, 43.53], [-13.82, 1.72, 42.71], [-16.59, 1.71, 42.71], [-16.64, 4.11, 41.11], [-13.8, 4.11, 41.1], [-15.22, 1.72, 40.26], [-1.13, 1.72, 40.21], [-15.22, 4.11, 38.67], [-12.4, 4.1, 38.61], [-16.65, 1.71, 37.78], [-13.79, 1.72, 37.78], [-13.8, 4.11, 36.12], [-16.65, 4.1, 36.12], [-1.13, 1.72, 35.29], [-15.22, 1.72, 35.23], [-12.37, 4.08, 33.65], [-15.2, 4.06, 33.54], [-13.81, 1.67, 32.84], [-16.68, 1.65, 32.79], [-16.6, 3.78, 31.02], [-13.59, 3.79, 31.05], [-15.13, 1.33, 30.45], [-1.08, 1.39, 30.27], [-6.77, 4.11, 43.59], [-9.58, 4.11, 43.53], [-8.19, 1.72, 42.71], [-10.96, 1.71, 42.71], [-11.0, 4.11, 41.11], [-8.17, 4.11, 41.1], [-9.58, 1.72, 40.26], [-12.4, 1.72, 40.21], [-9.59, 4.11, 38.67], [-6.77, 4.1, 38.61], [-11.01, 1.71, 37.78], [-8.16, 1.72, 37.78], [-8.16, 4.11, 36.12], [-11.02, 4.1, 36.12], [-12.4, 1.72, 35.29], [-9.58, 1.72, 35.23], [-6.75, 4.13, 33.79], [-9.56, 4.1, 33.64], [-8.18, 1.72, 32.89], [-11.02, 1.69, 32.8], [-10.56, 3.95, 31.09], [-7.75, 4.18, 31.33], [-9.42, 1.55, 30.51], [-12.22, 1.34, 30.3]], "relaxed_positions_A": [[-11.83, 2.12, 7.33], [-13.52, 1.12, 6.81], [-13.52, 4.78, 8.63], [-11.83, 3.61, 8.65], [-11.83, 2.38, 10.35], [-13.52, 1.19, 10.33], [-13.52, 0.0, 12.03], [-11.83, 3.59, 12.03], [-11.83, 2.39, 13.72], [-13.52, 1.2, 13.72], [-13.52, 0.0, 15.41], [-11.83, 3.59, 15.41], [-11.83, 2.39, 17.1], [-13.52, 1.2, 17.1], [-13.52, 4.78, 18.79], [-11.83, 3.59, 18.79], [-11.83, 2.39, 20.48], [-13.52, 1.2, 20.48], [-13.52, 0.0, 22.17], [-11.83, 3.59, 22.17], [-11.83, 2.39, 23.86], [-13.52, 1.2, 23.86], [-13.52, 4.79, 25.53], [-11.84, 3.6, 25.53], [-11.86, 2.41, 27.22], [-13.54, 1.23, 27.2], [-13.6, 0.13, 28.9], [-11.95, 3.61, 28.95], [-8.45, 2.12, 7.33], [-10.14, 1.12, 6.81], [-10.14, 4.78, 8.63], [-8.45, 3.61, 8.65], [-8.45, 2.38, 10.35], [-10.14, 1.19, 10.33], [-10.14, 0.0, 12.03], [-8.45, 3.59, 12.03], [-8.45, 2.39, 13.72], [-10.14, 1.2, 13.72], [-10.14, 0.0, 15.41], [-8.45, 3.59, 15.41], [-8.45, 2.39, 17.1], [-10.14, 1.2, 17.1], [-10.14, 4.78, 18.79], [-8.45, 3.59, 18.79], [-8.45, 2.39, 20.48], [-10.14, 1.2, 20.48], [-10.14, 0.0, 22.17], [-8.45, 3.59, 22.17], [-8.45, 2.39, 23.86], [-10.14, 1.2, 23.86], [-10.15, 4.78, 25.55], [-8.46, 3.57, 25.56], [-8.49, 2.35, 27.25], [-10.19, 1.2, 27.24], [-10.25, 0.1, 28.97], [-8.61, 3.56, 28.95], [-5.07, 2.12, 7.33], [-6.76, 1.12, 6.81], [-6.76, 4.78, 8.63], [-5.07, 3.61, 8.65], [-5.07, 2.38, 10.35], [-6.76, 1.19, 10.33], [-6.76, 0.0, 12.03], [-5.07, 3.59, 12.03], [-5.07, 2.39, 13.72], [-6.76, 1.2, 13.72], [-6.76, 0.0, 15.41], [-5.07, 3.59, 15.41], [-5.07, 2.39, 17.1], [-6.76, 1.2, 17.1], [-6.76, 4.78, 18.79], [-5.07, 3.59, 18.79], [-5.07, 2.39, 20.48], [-6.76, 1.2, 20.48], [-6.76, 0.0, 22.17], [-5.07, 3.59, 22.17], [-5.07, 2.39, 23.86], [-6.76, 1.2, 23.86], [-6.77, 4.76, 25.58], [-5.07, 3.57, 25.53], [-5.06, 2.3, 27.16], [-6.78, 1.14, 27.34], [-6.78, 4.65, 29.18], [-5.02, 3.52, 28.75], [-1.69, 2.12, 7.33], [-3.38, 1.12, 6.81], [-3.38, 4.78, 8.63], [-1.69, 3.61, 8.65], [-1.69, 2.38, 10.35], [-3.38, 1.19, 10.33], [-3.38, 0.0, 12.03], [-1.69, 3.59, 12.03], [-1.69, 2.39, 13.72], [-3.38, 1.2, 13.72], [-3.38, 0.0, 15.41], [-1.69, 3.59, 15.41], [-1.69, 2.39, 17.1], [-3.38, 1.2, 17.1], [-3.38, 4.78, 18.79], [-1.69, 3.59, 18.79], [-1.69, 2.39, 20.48], [-3.38, 1.2, 20.48], [-3.38, 0.0, 22.17], [-1.69, 3.59, 22.17], [-1.69, 2.39, 23.86], [-3.38, 1.2, 23.86], [-3.36, 4.77, 25.56], [-1.68, 3.59, 25.55], [-1.66, 2.41, 27.25], [-3.34, 1.17, 27.28], [-3.38, 0.05, 29.07], [-1.57, 3.64, 28.99], [-15.21, 2.12, 7.33], [-0.0, 1.12, 6.81], [-0.0, 4.78, 8.63], [-15.21, 3.61, 8.65], [-15.21, 2.38, 10.35], [-16.9, 1.19, 10.33], [0.0, 0.0, 12.03], [-15.21, 3.59, 12.03], [-15.21, 2.39, 13.72], [0.0, 1.2, 13.72], [0.0, 0.0, 15.41], [-15.21, 3.59, 15.41], [-15.21, 2.39, 17.1], [0.0, 1.2, 17.1], [0.0, 4.78, 18.79], [-15.21, 3.59, 18.79], [-15.21, 2.39, 20.48], [0.0, 1.2, 20.48], [0.0, 0.0, 22.17], [-15.21, 3.59, 22.17], [-15.21, 2.39, 23.86], [0.0, 1.2, 23.86], [-0.0, 4.79, 25.54], [-15.21, 3.62, 25.51], [-15.2, 2.43, 27.16], [-16.86, 1.24, 27.21], [-16.77, 0.12, 28.89], [-15.18, 3.61, 28.84], [-1.12, 4.08, 43.65], [-3.94, 4.09, 43.59], [-2.54, 1.7, 42.77], [-5.31, 1.69, 42.78], [-5.36, 4.09, 41.17], [-2.53, 4.09, 41.16], [-3.94, 1.7, 40.32], [-6.75, 1.7, 40.27], [-3.94, 4.09, 38.74], [-1.12, 4.08, 38.67], [-5.37, 1.69, 37.84], [-2.51, 1.7, 37.84], [-2.52, 4.09, 36.18], [-5.37, 4.08, 36.18], [-6.75, 1.7, 35.35], [-3.94, 1.7, 35.29], [-1.12, 4.09, 33.77], [-3.95, 4.11, 33.73], [-2.55, 1.72, 32.93], [-5.42, 1.78, 32.81], [-5.2, 4.21, 31.12], [-2.54, 4.09, 31.36], [-3.87, 1.7, 30.56], [-6.64, 1.96, 30.22], [-12.39, 4.08, 43.65], [-15.2, 4.09, 43.59], [-13.81, 1.7, 42.77], [-16.58, 1.69, 42.78], [-16.63, 4.09, 41.17], [-13.79, 4.09, 41.16], [-15.21, 1.7, 40.32], [-1.12, 1.7, 40.27], [-15.21, 4.09, 38.74], [-12.39, 4.08, 38.67], [-16.64, 1.69, 37.84], [-13.78, 1.7, 37.84], [-13.78, 4.09, 36.18], [-16.64, 4.08, 36.18], [-1.12, 1.7, 35.35], [-15.21, 1.7, 35.29], [-12.36, 4.08, 33.69], [-15.19, 4.03, 33.61], [-13.79, 1.64, 32.87], [-16.64, 1.62, 32.85], [-16.64, 3.88, 31.06], [-13.62, 3.88, 31.05], [-15.13, 1.47, 30.48], [-1.12, 1.38, 30.38], [-6.76, 4.08, 43.65], [-9.57, 4.09, 43.59], [-8.17, 1.7, 42.77], [-10.95, 1.69, 42.78], [-10.99, 4.09, 41.17], [-8.16, 4.09, 41.16], [-9.57, 1.7, 40.32], [-12.39, 1.7, 40.27], [-9.58, 4.09, 38.74], [-6.76, 4.08, 38.67], [-11.0, 1.69, 37.84], [-8.15, 1.7, 37.84], [-8.15, 4.09, 36.18], [-11.0, 4.08, 36.18], [-12.39, 1.7, 35.35], [-9.57, 1.7, 35.29], [-6.76, 4.1, 33.86], [-9.54, 4.09, 33.69], [-8.17, 1.72, 32.94], [-10.96, 1.68, 32.89], [-10.61, 3.99, 31.14], [-7.73, 4.25, 31.4], [-9.45, 1.58, 30.56], [-12.23, 1.36, 30.45]], "largest_force_eV_per_A": 0.048}, "run_times": ["structure search with the learned potential PET-MAD and D3 (212 atoms): 454 s on 16 vCPUs (Intel Xeon).", "r²SCAN+rVV10 potentials and edges of a bulk crystal in our DFT code (2 atoms): 4 s on 16 vCPUs (AMD EPYC).", "HSE06 band edges of a bulk crystal in our DFT code (2 atoms): 8 s on 16 vCPUs (Intel Xeon).", "r²SCAN+rVV10 relaxation of a slab in our DFT code, 5 runs (72 to 212 atoms): 55 to 1,960 s each on 16 vCPUs (AMD EPYC, Intel Xeon).", "r²SCAN+rVV10 single point of a slab in our DFT code, 5 runs (72 to 212 atoms): 61 to 646 s each on 16 vCPUs (AMD EPYC, Intel Xeon)."]}